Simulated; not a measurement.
{"formula": "Y3Pd4Ge6", "space_group": "P2_1/m", "property": "orbital make-up of the electronic states", "method": {"name": "r²SCAN, with Löwdin's projections of the states", "program": "our DFT code", "known_error": "In our tests on 61 crystals, our DFT code and VASP agreed within 0.05 eV on a centre and 1 point on a share nine times in ten, but another choice of orbitals often changes a share by 10 to 60% of itself, and typically moves a centre by 0.1 eV, or by 0.3 for an early metal's d and 0.7 for a metal's p."}, "notes": ["Our DFT code projects the states on free atoms' orbitals, made orthogonal by Löwdin's method, and our own script averages over energy, so counts and shares are approximate.", "A shell's centre is the mean energy of the middle 80% of its filled states, over all its element's atoms, and its marks are the means around their 10% and 90% points. Its count includes its share of the bonds, so a formally empty shell has one too.", "Energies are from the Fermi level, and states are counted down to −12 eV, or −17 for Y 4d, Ge 4s and Ge 4p. A shell may have gaps between its marks, so its centre is a mean and needn't be a level. Weight in a distant band can pull a mark far out, and the centre too.", "Densities of states are of both spins, and are converged to about 5%, except beside narrow peaks and in dips. Those at the Fermi level are averaged over about 0.1 eV, so beside a steep edge they take in its tail.", "The rest of the states lies in shells that aren't named, such as most elements' outer s, or in no orbital, as between the atoms. Most metals' empty p shells aren't projected on, so their neighbours' counts and shares take in part of that weight.", "The d shell of Y is wide enough to take in part of the neighbours' states, so its weight in the filled states and at the Fermi level can be too high."], "values": {"filled_shells": {"Y 4d": {"electrons_per_atom": 2.0, "centre_eV": -2.67, "lower_mark_eV": -8.1, "upper_mark_eV": -0.4}, "Pd 4d": {"electrons_per_atom": 9.2, "centre_eV": -4.1, "lower_mark_eV": -5.7, "upper_mark_eV": -2.3}, "Ge 4s": {"electrons_per_atom": 1.4, "centre_eV": -8.97, "lower_mark_eV": -11.3, "upper_mark_eV": -3.1}, "Ge 4p": {"electrons_per_atom": 2.8, "centre_eV": -3.42, "lower_mark_eV": -6.7, "upper_mark_eV": -0.8}}, "states_at_the_fermi_level_per_eV_per_atom": 0.34, "mean_states_per_eV_per_atom_in_ranges_from_the_fermi_level": {"−1.5 to 0 eV": 0.45, "−0.3 to 0 eV": 0.36, "0 to 0.3 eV": 0.33, "0 to 1.5 eV": 0.33}, "shares_at_the_fermi_level_percent": {"Ge 4p": 39, "Y 4d": 30, "Pd 4d": 18, "Ge 4s": 7, "the rest": 6}, "states_at_the_fermi_level_per_eV_per_atom_of_its_element": {"Y 4d": 0.45, "Pd 4d": 0.2, "Ge 4s": 0.053, "Ge 4p": 0.29}}, "structure": {"cell": {"a": 8.795, "b": 4.344, "c": 13.085, "beta": 99.77}, "sites": [["Y", "2e", 0.0597, 0.25, 0.3169], ["Y", "2e", 0.5965, 0.25, 0.3149], ["Y", "2e", 0.7653, 0.25, 0.0608], ["Pd", "2e", 0.1531, 0.25, 0.5855], ["Pd", "2e", 0.4653, 0.25, 0.8783], ["Pd", "2e", 0.6441, 0.25, 0.608], ["Pd", "2e", 0.973, 0.25, 0.8776], ["Ge", "2e", 0.1227, 0.25, 0.0739], ["Ge", "2e", 0.1939, 0.25, 0.776], ["Ge", "2e", 0.3802, 0.25, 0.4934], ["Ge", "2e", 0.4142, 0.25, 0.074], ["Ge", "2e", 0.698, 0.25, 0.7933], ["Ge", "2e", 0.8701, 0.25, 0.5101]], "relaxed_in": "r²SCAN", "starting_structure": "a guess, made by putting other elements into another crystal's structure, and relaxing or resizing it with learned potentials"}, "ground_state": {"method": "r²SCAN", "program": "our DFT code", "energy_above_hull_meV_per_atom": 33, "magnetic_order": "none"}, "notes_on_the_results": {"notes": ["Within 1.5 eV of the Fermi level the density of states, per eV and atom and averaged over about 0.1 eV, is highest (0.62) at −1.35 eV. Within 1.5 eV of the Fermi level it is lowest (0.24) at +1.15 eV."]}, "run_times": {"this_property": ["Our DFT code, r²SCAN single point with density of states (26 atoms, 96 k-points, 600-point k-mesh for the density of states): 2.4 min on 16 vCPUs (AMD EPYC)."]}}